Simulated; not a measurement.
{"property": "local vibrational modes of a defect", "host": "wurtzite GaN", "formula": "GaN", "defect": "B on a site of Ga paired with Mn on a site of Ga", "symbol": "B_Ga–Mn_Ga", "charge": "+1", "space_group_of_the_host": "P6_3mc", "series": ["Local modes of B on a site of Ga paired with another defect, in wurtzite GaN", "Local modes of B_Ga–Mn_Ga in wurtzite GaN, by charge", "Local modes of B_Ga–Mn_Ga(+1) across hosts"], "method": "Every value is calculated by DFT, and not measured, in the plane-wave PAW program VASP 6.6.1, and is in the meta-GGA r²SCAN unless it's under another method's name. The cell has 72 sites, on the lattice of r²SCAN in our DFT code, with one mean-value k-point, a cutoff of 500 eV and the PAW files B_GW, Ga_d_GW, Mn_pv and N_GW_new. Its charge has a uniform background, and its forces no correction for that. Each run began with a rough one in PBEsol, from neutral atoms, whose mismatch in charge can set off a BRMIX warning there. The form and spin that it starts from were the lowest at this charge in HSE06, in a search of many sites, shapes and spins in our DFT code, on an earlier build, in which this charge is stable for some Fermi levels. That leaves out states whose carrier spreads into the host's bands. Such a search misses a lower form in about 4% of cases. r²SCAN relaxed that start, and moved the light atom (B#1) by ±0.02 Å along three axes. The other force constants began as the perfect supercell's in r²SCAN, with guessed springs for new bonds. Those that a local mode needs were then calculated, by further moves along it, until at least 95% of it lay along calculated moves. That analysis is by our own code. To compare methods, the screened hybrid HSE06 and the GGAs PBEsol and RPBE were each set to relax the defect in that cell, and to move it there along the highest of those modes, up to three (only the highest of a degenerate set), allowing for a small change in their shape. All keep that one lattice. Each method's own would change its values. There is no dispersion term, spin–orbit coupling, temperature or zero-point expansion of the lattice.", "lab_check": "For modes of heavier atoms, r²SCAN passed a check against 45 measured lines in semiconductors, with none in an oxide. It found no mode for one. Its harmonic values of the rest were 2.0% off on average and 9% at worst, and its changes between defects in one host were 8% off, with the right sign in 269 of the 270 that were over 3%. HSE06 was about 2% off, and PBEsol and RPBE 3 to 4% too low. Over both H and heavier atoms, 45 isotope shifts were 4.6% off. Most of the measured lines were read in abstracts, reviews and tables, and no mode in a gap of the host's bands was among them.", "known_error": "In 95 defects in oxides, nitrides and other crystals with wide gaps, a cell of about twice this size changed local modes by 0.5% on average and 2.6% at most, but for one that relaxed otherwise. A 2×2×2 k-mesh changed those of about 120 defects by 0.2% on average and 3% at most. Harder PAW files at 950 eV changed 115 defects' modes by 0.5% on average and 7% at most. Moving every atom changed three defects' by at most 0.2%. A mode near a band's edge can count as local in one cell and not in another, and one can be missed if it's weakly localised, above all in a gap, or if it lies mostly on a displaced neighbour. Under 1,000 cm⁻¹ HSE06's values, which come from its forces, are now and then rough. ", "definitions": "A local mode here lies outside the perfect crystal's phonon bands (over 1% above their top, or in a gap and 2.5% clear of them), and has at least 30% of its kinetic energy on the light atoms and their neighbours. The defect's other atoms may have modes of their own, which are given apart, and only where they were calculated and lie over 2% above the bands. The point group is that of the atoms within about 3 Å of the defect, to 0.05 Å. Modes that it makes degenerate are given as one, at their mean, since the cell's shape and its k-points can split them, and can lower the point group too. Wavenumbers are harmonic unless they're called anharmonic, and are for each element's commonest isotope. Whether a mode shows in infrared absorption or Raman scattering isn't calculated. A light atom's force constants and own wavenumbers are with every other atom held, along its three principal axes, and aren't lines of a spectrum. Its quartiles are those of the wavenumbers among which its kinetic energy along that axis is shared once all atoms move. Inside the host's bands these are rough, since they rest mostly on the perfect crystal's force constants, and are no sharp lines. A small v is a vacancy.", "notes": ["In the run with a net spin of 1 μB the energy stopped changing before the density was self-consistent, so that energy is rough."], "structure_in_r²SCAN": {"shape": "One B lies on a 4-fold site of Ga, with 4 N at 1.65 to 1.67 Å. One Mn lies on a 4-fold site of Ga, with 4 N at 1.88 to 1.94 Å. Those two atoms are 3.15 Å apart.", "point_group": "C1", "atoms_Å": {"B#1": "0.000 0.000 0.000", "N#2": "1.348 -0.759 -0.562", "N#3": "-1.359 -0.745 -0.561", "N#4": "-0.005 0.029 1.665", "N#5": "0.054 1.584 -0.523", "Mn#6": "1.519 2.764 -0.044", "N#7": "3.094 1.926 -0.626", "N#8": "1.581 2.818 1.833", "N#9": "1.608 4.619 -0.610"}, "largest_force_left_eV/Å": 0.008}, "electrons_in_r²SCAN": {"net_spin_μB": 3, "moments_in_the_atoms'_spheres_μB": {"Mn#6": 2.9, "N#7": -0.06, "N#8": -0.06}, "least_gap_within_one_spin_at_the_k_point_eV": 0.85, "energies_of_other_net_spins_above_it_unrelaxed_eV": {"1 μB": 0.8, "5 μB": 1.62}}, "top_of_the_host's_phonon_bands_in_r²SCAN": "742 cm⁻¹, from the force constants of a perfect cell of 156 sites. Those lack the long-range field of the longest longitudinal optical waves, which may lie higher, or in a gap. Without that field a gap among the optical bands can also close, and a mode in it then isn't listed.", "local_modes": [{"r²SCAN_wavenumber_cm⁻¹": 764, "degeneracy": 1, "lies": "3% above the host's phonon bands, but so near them that the longest longitudinal optical waves, which the cell lacks, may reach it", "shares_of_its_kinetic_energy": {"B#1": 0.41, "N#4": 0.15, "N#3": 0.08, "N#5": 0.07, "N#2": 0.04}, "moves_for_a_longest_of_1": {"B#1": "-0.88 0.48 -0.07", "N#2": "0.17 -0.14 0.17", "N#3": "0.22 -0.31 -0.04", "N#4": "0.45 -0.28 0.03", "N#5": "0.35 0.12 -0.02", "N#7": "0.03 -0.13 -0.01", "N#9": "-0.01 0.05 -0.01"}, "changes_of_bonds_with_those_moves": {"B#1–N#2": 1.06, "B#1–N#3": -0.56, "B#1–N#5": -0.31}, "direction_of_B#1's_move": "86° from the c axis", "isotopes_in_r²SCAN": [{"change": "¹⁰B in place of ¹¹B at B#1", "wavenumber_cm⁻¹": 781, "shift_cm⁻¹": 16.6}], "by_method_cm⁻¹": {"r²SCAN": 764, "HSE06": 780, "PBEsol": 755, "RPBE": 766}, "methods'_range_as_%_of_their_mean": 3.2}, {"r²SCAN_wavenumber_cm⁻¹": 757, "degeneracy": 1, "lies": "2% above the host's phonon bands, but so near them that the longest longitudinal optical waves, which the cell lacks, may reach it", "shares_of_its_kinetic_energy": {"B#1": 0.36, "N#3": 0.15, "N#2": 0.12, "N#5": 0.06}, "moves_for_a_longest_of_1": {"B#1": "0.18 0.06 -0.98", "N#2": "0.07 -0.09 0.50", "N#3": "-0.15 -0.07 0.55", "N#4": "-0.10 -0.11 0.00", "N#5": "0.00 0.17 0.33", "N#7": "0.02 0.04 0.04", "N#8": "-0.04 -0.08 0.07", "N#9": "0.02 0.06 -0.01"}, "changes_of_bonds_with_those_moves": {"B#1–N#2": -0.52, "B#1–N#3": -0.19, "B#1–N#4": 0.98, "B#1–N#5": -0.31}, "direction_of_B#1's_move": "11° from the c axis", "isotopes_in_r²SCAN": [{"change": "¹⁰B in place of ¹¹B at B#1", "wavenumber_cm⁻¹": 771, "shift_cm⁻¹": 14.6}], "by_method_cm⁻¹": {"r²SCAN": 757, "HSE06": 769, "PBEsol": 742, "RPBE": 753}, "methods'_range_as_%_of_their_mean": 3.6}, {"r²SCAN_wavenumber_cm⁻¹": 755, "degeneracy": 1, "lies": "2% above the host's phonon bands, but so near them that the longest longitudinal optical waves, which the cell lacks, may reach it", "shares_of_its_kinetic_energy": {"B#1": 0.35, "N#2": 0.14, "N#4": 0.14, "N#3": 0.04}, "moves_for_a_longest_of_1": {"B#1": "0.50 0.84 0.19", "N#2": "-0.38 -0.41 -0.08", "N#3": "0.13 -0.28 0.05", "N#4": "-0.27 -0.49 -0.08", "N#5": "-0.12 -0.08 -0.10", "N#7": "0.07 0.00 -0.01", "N#8": "0.04 0.07 0.08", "N#9": "0.04 0.13 -0.01"}, "changes_of_bonds_with_those_moves": {"B#1–N#3": 0.86, "B#1–N#4": -0.29, "B#1–N#5": -0.8}, "direction_of_B#1's_move": "79° from the c axis", "isotopes_in_r²SCAN": [{"change": "¹⁰B in place of ¹¹B at B#1", "wavenumber_cm⁻¹": 769, "shift_cm⁻¹": 14.0}], "by_method_cm⁻¹": {"r²SCAN": 755, "HSE06": 771, "PBEsol": 737, "RPBE": 747}, "methods'_range_as_%_of_their_mean": 4.6}, {"r²SCAN_wavenumber_cm⁻¹": 523, "degeneracy": 1, "lies": "in the gap between the host's phonon bands, from 342 to 538 cm⁻¹", "motion": "It's mostly a motion of other atoms, with under a tenth of its kinetic energy on B#1.", "shares_of_its_kinetic_energy": {"N#8": 0.29, "N#5": 0.22, "N#2": 0.07, "N#7": 0.04, "N#3": 0.04, "B#1": 0.02}, "moves_for_a_longest_of_1": {"B#1": "0.08 -0.17 0.23", "N#2": "-0.04 0.01 0.51", "N#3": "0.11 -0.05 0.33", "N#4": "-0.10 0.13 0.12", "N#5": "0.11 0.16 -0.85", "N#7": "0.05 0.27 0.26", "N#8": "-0.33 -0.93 0.16", "N#9": "-0.03 0.04 0.15"}, "changes_of_bonds_with_those_moves": {"B#1–N#2": -0.28, "B#1–N#3": -0.11, "B#1–N#5": 0.65}}, {"r²SCAN_wavenumber_cm⁻¹": 514, "degeneracy": 1, "lies": "in the gap between the host's phonon bands, from 342 to 538 cm⁻¹", "shares_of_its_kinetic_energy": {"N#3": 0.27, "N#5": 0.24, "B#1": 0.11, "N#7": 0.09, "N#4": 0.07, "N#2": 0.03}, "moves_for_a_longest_of_1": {"B#1": "0.33 -0.58 0.24", "N#2": "0.34 0.09 0.03", "N#3": "0.62 -0.73 0.31", "N#4": "0.47 -0.20 -0.04", "N#5": "-0.83 0.44 -0.14", "Mn#6": "0.09 0.00 0.07", "N#7": "-0.31 -0.33 -0.36", "N#8": "-0.06 0.07 -0.12", "N#9": "-0.13 0.15 -0.17"}, "changes_of_bonds_with_those_moves": {"B#1–N#2": -0.23, "B#1–N#3": -0.2, "B#1–N#4": -0.28, "B#1–N#5": 1.05}, "isotopes_in_r²SCAN": [{"change": "¹⁰B in place of ¹¹B at B#1", "wavenumber_cm⁻¹": 516, "shift_cm⁻¹": 2.3}]}, {"r²SCAN_wavenumber_cm⁻¹": 505, "degeneracy": 1, "lies": "in the gap between the host's phonon bands, from 342 to 538 cm⁻¹", "motion": "It's mostly a motion of other atoms, with under a tenth of its kinetic energy on B#1.", "shares_of_its_kinetic_energy": {"N#8": 0.2, "N#9": 0.12, "N#2": 0.12, "N#7": 0.11, "N#3": 0.07, "N#5": 0.07, "N#4": 0.06}, "moves_for_a_longest_of_1": {"B#1": "-0.15 -0.11 0.23", "N#2": "-0.46 -0.33 0.50", "N#3": "-0.29 0.05 0.51", "N#4": "-0.04 0.46 0.32", "N#5": "0.16 -0.11 -0.54", "N#7": "-0.24 -0.69 0.04", "N#8": "0.05 0.99 -0.09", "N#9": "-0.53 0.19 0.51"}, "changes_of_bonds_with_those_moves": {"B#1–N#2": -0.24, "B#1–N#5": 0.25}}, {"r²SCAN_wavenumber_cm⁻¹": 493, "degeneracy": 1, "lies": "in the gap between the host's phonon bands, from 342 to 538 cm⁻¹", "motion": "It's mostly a motion of other atoms, with under a tenth of its kinetic energy on B#1.", "shares_of_its_kinetic_energy": {"N#9": 0.31, "N#4": 0.08, "N#3": 0.08, "N#2": 0.07, "N#7": 0.06, "N#5": 0.05, "B#1": 0.05, "N#8": 0.05}, "moves_for_a_longest_of_1": {"B#1": "-0.26 -0.37 -0.04", "N#2": "-0.45 -0.12 -0.06", "N#3": "-0.34 0.19 -0.32", "N#4": "-0.31 -0.23 -0.33", "N#5": "0.19 0.37 0.05", "Mn#6": "0.01 -0.11 0.06", "N#7": "-0.25 -0.32 -0.10", "N#8": "0.03 -0.39 -0.04", "N#9": "-0.48 0.71 -0.52"}, "changes_of_bonds_with_those_moves": {"B#1–N#2": -0.27, "B#1–N#4": -0.29, "B#1–N#5": 0.69}, "isotopes_in_r²SCAN": [{"change": "¹⁰B in place of ¹¹B at B#1", "wavenumber_cm⁻¹": 494, "shift_cm⁻¹": 1.2}, {"change": "¹⁵N in place of ¹⁴N at N#9", "wavenumber_cm⁻¹": 487, "shift_cm⁻¹": -5.8}]}, {"r²SCAN_wavenumber_cm⁻¹": 469, "degeneracy": 1, "lies": "in the gap between the host's phonon bands, from 342 to 538 cm⁻¹", "shares_of_its_kinetic_energy": {"N#3": 0.2, "B#1": 0.2, "N#5": 0.12, "N#2": 0.11, "N#4": 0.1, "Mn#6": 0.07, "N#9": 0.03}, "moves_for_a_longest_of_1": {"B#1": "-0.54 -0.84 -0.06", "N#2": "-0.29 -0.58 -0.04", "N#3": "-0.48 -0.76 -0.06", "N#4": "-0.34 -0.55 -0.04", "N#5": "-0.23 -0.66 0.06", "Mn#6": "0.15 0.23 0.00", "N#7": "0.09 0.09 0.04", "N#8": "0.01 -0.07 0.11", "N#9": "0.18 -0.26 0.18"}, "changes_of_bonds_with_those_moves": {"B#1–N#5": 0.14}, "isotopes_in_r²SCAN": [{"change": "¹⁰B in place of ¹¹B at B#1", "wavenumber_cm⁻¹": 473, "shift_cm⁻¹": 3.7}]}, {"r²SCAN_wavenumber_cm⁻¹": 431, "degeneracy": 1, "lies": "in the gap between the host's phonon bands, from 342 to 538 cm⁻¹", "shares_of_its_kinetic_energy": {"N#5": 0.35, "B#1": 0.19, "N#4": 0.1, "N#2": 0.09, "N#3": 0.06}, "moves_for_a_longest_of_1": {"B#1": "0.35 -0.16 -0.72", "N#2": "0.26 -0.23 -0.38", "N#3": "0.17 -0.09 -0.36", "N#4": "0.15 0.04 -0.51", "N#5": "0.44 -0.23 -0.87", "Mn#6": "-0.03 0.02 0.04", "N#7": "-0.05 -0.06 0.05", "N#8": "-0.01 0.16 0.04", "N#9": "-0.08 0.00 0.10"}, "changes_of_bonds_with_those_moves": {"B#1–N#2": -0.15, "B#1–N#4": 0.21}, "isotopes_in_r²SCAN": [{"change": "¹⁰B in place of ¹¹B at B#1", "wavenumber_cm⁻¹": 434, "shift_cm⁻¹": 3.5}, {"change": "¹⁵N in place of ¹⁴N at N#5", "wavenumber_cm⁻¹": 425, "shift_cm⁻¹": -5.6}]}, {"r²SCAN_wavenumber_cm⁻¹": 417, "degeneracy": 1, "lies": "in the gap between the host's phonon bands, from 342 to 538 cm⁻¹", "shares_of_its_kinetic_energy": {"N#5": 0.44, "B#1": 0.17, "N#2": 0.07, "N#4": 0.05, "N#3": 0.04, "N#9": 0.03}, "moves_for_a_longest_of_1": {"B#1": "-0.47 0.40 -0.33", "N#2": "-0.23 0.31 -0.15", "N#3": "-0.27 0.02 -0.13", "N#4": "-0.18 0.20 -0.22", "N#5": "-0.81 0.37 -0.45", "Mn#6": "0.07 0.02 0.03", "N#7": "0.00 0.07 0.00", "N#8": "-0.01 0.06 -0.06", "N#9": "0.09 -0.21 0.11"}, "changes_of_bonds_with_those_moves": {"B#1–N#2": 0.18, "B#1–N#4": 0.1}, "isotopes_in_r²SCAN": [{"change": "¹⁰B in place of ¹¹B at B#1", "wavenumber_cm⁻¹": 420, "shift_cm⁻¹": 3.1}, {"change": "¹⁵N in place of ¹⁴N at N#5", "wavenumber_cm⁻¹": 410, "shift_cm⁻¹": -6.6}]}], "light_atoms_in_r²SCAN": [{"atom": "B#1", "neighbours_Å": {"N#2": 1.646, "N#3": 1.648, "N#4": 1.666, "N#5": 1.669}, "principal_axes": [{"axis": "-0.97 0.17 0.15", "force_constant_eV/Å²": 16.6, "own_wavenumber_cm⁻¹": 640, "quartiles_cm⁻¹": [510, 650, 760]}, {"axis": "0.22 0.58 0.79", "force_constant_eV/Å²": 15.8, "own_wavenumber_cm⁻¹": 624, "quartiles_cm⁻¹": [490, 620, 750]}, {"axis": "-0.05 -0.80 0.60", "force_constant_eV/Å²": 15.1, "own_wavenumber_cm⁻¹": 610, "quartiles_cm⁻¹": [470, 570, 750]}]}], "bonds_by_method_Å": {"mean from B#1 to N#2, N#3, N#4 and N#5": {"r²SCAN": 1.657, "HSE06": 1.656, "PBEsol": 1.653, "RPBE": 1.646}}, "host_crystal": {"primitive_cell_Å": ["3.1839 0.0000 0.0000", "-1.5920 2.7574 0.0000", "0.0000 0.0000 5.1846"], "supercell_matrices": {"72 sites": [[-2, 1, 1], [2, -1, 1], [3, 3, 1]]}}, "run_times": ["r²SCAN relaxation, force constants and local modes, in VASP, in the small cell (72 atoms): 10,568 s on 16 vCPUs (Intel Xeon).", "HSE06 relaxation and displacements, in VASP, in the small cell (72 atoms): 10,676 s on 32 vCPUs (AMD EPYC).", "PBEsol relaxation and displacements, in VASP, in the small cell (72 atoms): 1,884 s on 16 vCPUs (AMD EPYC).", "RPBE relaxation and displacements, in VASP, in the small cell (72 atoms): 1,365 s on 16 vCPUs (AMD EPYC).", "r²SCAN single point at another spin, in VASP, in the small cell, 2 runs (72 atoms): 358 to 568 s each on 16 vCPUs (AMD EPYC)."]}